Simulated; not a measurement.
{"reaction": "MoH(O)2Br + BH3 → MoH2(O)2 + BH2Br", "what": "Exchange of ligands in the gas: Br on Mo changes places with H on the B of BH3.", "about": "One reaction of two uncharged molecules in the gas. The first is a precursor for atomic layer or chemical vapour deposition, a fragment of one or the product of its earlier exchanges, and the other a co-reactant, etchant, by-product or radical that it may meet. Such reactions run where doses overlap, and are only analogues of those on a surface. The reaction was listed by rule, so the same pair may react faster in another way, and its molecules may never have been made. Each is taken as a monomer, though some, such as BH3 and many of Al's, dimerise. Formulas show which atoms are joined, and no multiple bonds.", "method": {"program": "PySCF 2.15.1, in Gaussian basis sets with density fitting. Elements beyond Kr have scalar-relativistic core potentials, and lighter ones no relativity.", "search": "The learned potential OrbMol-v2 searched each molecule's shapes, conformers and spins. It sought the path from random guesses with the bonds half made, and by drawing the free molecules together, and followed each saddle down on both sides. Isomers of one complex are taken to interconvert freely.", "structures": "The lowest few forms of each molecule and the lowest path's saddles were relaxed in ωB97X-D3(BJ), in def2-TZVP with def2-SVP on C and H. So were that path's intermediates, and the reactants' complex and the deepest one where the potential binds them by over 34 kJ/mol, in one whole spin. That functional also gave the harmonic vibrations (by finite differences), the dipoles, the Mayer bond orders and the Hirshfeld charges, whose free atoms are spherical, spin-restricted Hartree–Fock ones.", "energies": "Single points on those structures in def2-TZVPD, with no counterpoise correction. ωB97M-V is the main method, and each molecule has the spin that is lowest in it. Open shells are unrestricted, and so is a singlet saddle, pair's complex or molecule with a partly filled d shell, where ωB97X-D3(BJ) finds that lower. Those states were tested for stability only in that functional, from which the others start. The d⁰ molecules of Cr, Ru and Os were tested too, unless a doubt says otherwise, but are taken as open shells only where all four functionals prefer that by 8 kJ/mol or more, since exact exchange favours it. Other singlet molecules are restricted and untested. r²SCAN has no exact exchange, and usually puts barriers too low. Spin–orbit coupling is left out, but for the levels of free O, OH and halogen atoms, which are from separate first-order PBE0 runs in our DFT code.", "CCSD(T)": "On restricted Hartree–Fock orbitals with a frozen core, in def2-TZVPP, plus MP2's change on going to def2-QZVPP. It isn't extrapolated to a complete basis. Transition metals' outer s and p shells, and the d shells of Ga to Br and In to I, are correlated in these valence bases with no counterpoise correction, which overbinds their saddles and complexes (by up to 26 kJ/mol, or 39%, in a few tests in MP2).", "thermal_terms": "Ideal gases at 1 bar, of rigid rotors with unscaled harmonic vibrations, each in one conformer. The entropy of modes under about 100 cm⁻¹ is damped by Grimme's formula. All the methods share these terms.", "rates": "Transition-state theory from the free reactants over each saddle, with Eckart's tunnelling. That is in series with their meeting, as hard spheres 5 Å across, and with the products' parting, by detailed balance with such a meeting (or for a single product, with its falling apart at kT/h). They're forward rates, in the limit of high pressure, with any complex in a steady state. An error of 10 kJ/mol changes one eightfold at 300 °C. The shared entropies' error can be tenfold too, and isn't in the spread."}, "known_errors": ["Against measurements on small molecules, ωB97M-V missed three of our five marks. Its reaction enthalpies are off by 7 kJ/mol on average (8%) in 27 cases with no transition metal, which passed, and by 20 (24%) in 14 with one, which missed. Its 16 rates of abstraction are off threefold on average, which passed. Its 12 other rates are off twentyfold, and their changes between like cases by 106%, which missed. The worst are its only two of transition metals: Ti(NMe2)4 with NH3 is ten million times too slow, for no known reason, and Fe(CO)4 with H2, which changes spin, 20,000 times too fast. Its 20 activation energies are off by 7 kJ/mol (42%), which missed. In that order CCSD(T), which lacks that Ti case, is off by 6%, 16%, elevenfold, eightfold and 21%. Four more cases have no calculated rate. Nearly all the rates are of silanes and germanes, and none is of Mo, W, Ru, Rh or Ir, nor of an exchange between centres, a silylation, an addition to an oxo or a transfer of O.", "In 47 random cases with a rate, most of them small, a separate search from other random starts gave one over ten times higher in 1 (2%), by 300,000 times, and over ten times lower in 2.", "DFT refines only the potential's lowest saddle for a stage, unless that fails. "], "molecules": {"MoH(O)2Br": {"spin": "singlet", "reacting_bonds": ["Mo–Br 2.39 Å, order 1.03"], "charges_e": ["Mo +0.83"], "dipole_D": 1.61, "symmetry_number": 1}, "BH3": {"spin": "singlet", "reacting_bonds": ["B–H 1.20 Å, order 0.98"], "charges_e": ["B +0.18"], "dipole_D": 0.0, "symmetry_number": 6}, "MoH2(O)2": {"spin": "singlet", "reacting_bonds": ["Mo–H 1.72 Å, order 0.94"], "charges_e": ["Mo +0.86"], "dipole_D": 2.39, "symmetry_number": 2}, "BH2Br": {"spin": "singlet", "reacting_bonds": ["B–Br 1.89 Å, order 1.34"], "charges_e": ["B +0.15"], "dipole_D": 0.66, "symmetry_number": 2}}, "reaction_enthalpy_at_298_K_kJ_mol": {"ωB97M-V": 60.6, "PW6B95-D3(BJ)": 65.9, "PBE0-D3(BJ)": 63.6, "r²SCAN-D4": 68.9, "CCSD(T)": 70.8, "range": "10.2 kJ/mol, 15% of their mean size", "signs": "agree"}, "of_which_zero_point_kJ_mol": 0.6, "reaction_entropy_at_298_K_J_mol_K": 6.3, "ωB97M-V_reaction_free_energy_at_1_bar_kJ_mol": {"100 °C": 58.2, "200 °C": 57.7, "300 °C": 57.2, "400 °C": 56.7}, "paths": [{"whole_spin": "singlet", "tries": 64, "path": "The lowest found. A lower one may exist.", "stages": [{"no_barrier": "On the potential the free reactants can fall together into an intermediate with both the old and the new bonds with no barrier. ωB97X-D3(BJ) single points at 23 places on that approach, from +1 to -97 kJ/mol over those molecules in their lowest spins, show none over 4 kJ/mol, though one between two of them wouldn't show, and that functional and basis tend to bind more than ωB97M-V does."}, {"no_barrier": "On the potential the free products can fall together into an intermediate with both the old and the new bonds with no barrier. ωB97X-D3(BJ) single points at 27 places on that approach, from +2 to -171 kJ/mol over those molecules in their lowest spins, show none over 4 kJ/mol, though one between two of them wouldn't show, and that functional and basis tend to bind more than ωB97M-V does."}], "lowest_complexes_found": [{"what": "an intermediate that of the reacting bonds has only the old Mo–Br and the new Mo–H, off the path that was found", "enthalpy_over_the_free_reactants_at_298_K_kJ_mol": {"ωB97M-V": -163.2, "PW6B95-D3(BJ)": -159.5, "PBE0-D3(BJ)": -163.0, "r²SCAN-D4": -149.0, "range": "14.2 kJ/mol, 9% of their mean size", "signs": "agree"}, "entropy_at_298_K_J_mol_K": -132.5, "parting": ["Mo–Br 2.43 Å, order 1.03", "B–H 4.25 Å, order 0.00"], "forming": ["Mo–H 1.66 Å, order 0.89", "B–Br 4.78 Å, order 0.00"], "other_bonds_between_the_two": ["O–B 1.35 Å, order 1.15"], "charge_on_the_first_reactants_atoms_e": -0.06}, {"what": "the reactants' complex", "enthalpy_over_the_free_reactants_at_298_K_kJ_mol": {"ωB97M-V": -141.1, "PW6B95-D3(BJ)": -150.9, "PBE0-D3(BJ)": -158.9, "r²SCAN-D4": -151.4, "range": "17.8 kJ/mol, 12% of their mean size", "signs": "agree"}, "entropy_at_298_K_J_mol_K": -151.5, "parting": ["Mo–Br 2.39 Å, order 1.06", "B–H 1.53 Å, order 0.27"], "forming": ["Mo–H 1.74 Å, order 0.66", "B–Br 4.31 Å, order 0.00"], "other_bonds_between_the_two": ["Mo–B 2.40 Å, order 0.25", "O–B 1.43 Å, order 0.96"], "charge_on_the_first_reactants_atoms_e": 0.06}, {"what": "an intermediate with both the old and the new bonds", "enthalpy_over_the_free_reactants_at_298_K_kJ_mol": {"ωB97M-V": -77.7, "PW6B95-D3(BJ)": -87.6, "PBE0-D3(BJ)": -93.1, "r²SCAN-D4": -85.7, "range": "15.4 kJ/mol, 18% of their mean size", "signs": "agree"}, "entropy_at_298_K_J_mol_K": -153.3, "parting": ["Mo–Br 2.56 Å, order 0.61", "B–H 1.24 Å, order 0.79"], "forming": ["Mo–H 2.15 Å, order 0.17", "B–Br 2.12 Å, order 0.76"], "other_bonds_between_the_two": ["Mo–B 2.36 Å, order 0.34", "Mo–H 2.17 Å, order 0.15"], "charge_on_the_first_reactants_atoms_e": 0.13}]}], "rates": {"no_saddle": "The methods enter only by the reaction's free energy, so their agreement says nothing of the rate's error.", "°C": [100, 200, 300, 400], "log10_rate_constant_cm3_per_molecule_and_s": {"ωB97M-V": [-17.7, -15.8, -14.6, -13.8], "PW6B95-D3(BJ)": [-18.4, -16.4, -15.1, -14.2], "PBE0-D3(BJ)": [-18.1, -16.2, -14.9, -14.0], "r²SCAN-D4": [-18.8, -16.8, -15.4, -14.4], "CCSD(T)": [-19.1, -17.0, -15.6, -14.6], "range": [1.4, 1.2, 1.0, 0.8]}, "ωB97M-V_log10_chance_per_collision": [-8.5, -6.7, -5.5, -4.7], "ωB97M-V_limited_at_300_°C_by": "the products' parting, so this is only a ceiling, and the need to line up can make the real rate far lower"}, "doubts": ["Some of these results are doubtful; see the notes after them."], "notes_on_the_results": {"doubts": ["At 100 °C and 1 bar a complex's free energy in ωB97M-V is 113 kJ/mol under both the free reactants' and the products'. So once collisions have cooled it the pair can be held there, and the products may come far more slowly than this rate, which counts only free reactants."]}, "run_times": ["search over shapes, conformers and spins, with the learned potential OrbMol-v2, 4 runs (4 to 5 atoms): 12 to 15 s each on 4 vCPUs (AMD EPYC, Intel Xeon).", "ωB97X-D3(BJ) relaxations and vibrations, and single points in four functionals, in PySCF (5 atoms): 125 s on 8 vCPUs (AMD EPYC).", "ωB97X-D3(BJ) relaxations and vibrations, and single points in four functionals, in PySCF, 3 runs (4 to 5 atoms): 14 to 118 s each on 4 vCPUs (AMD EPYC).", "search for a reaction's path, with the learned potential OrbMol-v2 (9 atoms): 181 s on 16 vCPUs (AMD EPYC).", "ωB97X-D3(BJ) single points along a path, in PySCF, 2 runs (9 atoms): 218 to 272 s each on 8 vCPUs (Intel Xeon).", "ωB97X-D3(BJ) relaxation of a complex, its vibrations, and single points in four functionals, in PySCF, 3 runs (9 atoms): 479 to 585 s each on 8 vCPUs (AMD EPYC, Intel Xeon).", "CCSD(T) in a triple-zeta basis, and MP2 in that and a quadruple-zeta one, in PySCF (5 atoms): 313 s on 8 vCPUs (AMD EPYC).", "CCSD(T) in a triple-zeta basis, and MP2 in that and a quadruple-zeta one, in PySCF, 3 runs (4 to 5 atoms): 5 to 125 s each on 4 vCPUs (AMD EPYC)."]}